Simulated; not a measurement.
{"property": "cleavage", "host": "Bi2Te3", "host_structure": "tetradymite", "plane": "(0 0 0 1)", "series": ["The cleavage of tetradymite Bi2Te3", "The cleavage of tetradymite crystals on (0 0 0 1)"], "definition": "The work of separation is the energy to part the crystal at a cut, per unit area, and so is the sum of the two new faces' energies. The rigid one moves the two sides apart with no atom relaxed, and the traction is its slope with the opening. The cut is the one with the lowest relaxed work that was found in the plane's own cell, and the lowest work also counts any wider cell that was searched. Griffith's toughness is the stress intensity at which a sharp mode-I crack on this plane releases the lowest work, by anisotropic elasticity in plane strain. It is given as a range over the directions of the crack's front. It leaves out lattice trapping and plastic flow, so a ductile metal's real toughness is far higher. The z axis is the plane's normal, so a slab's upper face is (0 0 0 1).", "method": "r²SCAN+rVV10 in VASP 6.6.1 (a patched build), on 10 atoms that are 21.0 Å thick, in a cell of 4.40 × 4.40 Å at 60°, with about 12.5 Å of vacuum once they're apart. The learned potential PET-MAD ranked 3 cuts of the plane's own cell, and searched the lowest for other forms, in 38 relaxations from shakes and bursts of heat. It searched 1 doubled cell and the 2×2 one likewise, for reconstructions and stepped cuts, in 714 more. r²SCAN+rVV10 then relaxed the starts that are listed, and every value and structure here is DFT's. No atom was added or removed, and a reconstruction of a longer period would be missed. Proposed forms in which a layer peels off were left out, since in a metastable crystal they begin another phase. So were clean faces on which the search's heat or hard shakes had put an atom on another element's site, or sunk one metal below another, which takes diffusion. The slab's middle, with 2 of its atoms, was held as in the crystal. The rest was relaxed on 27 k-points, and the energy is on 75 k-points, with Gaussian smearing of 0.1 eV and, where its faces differ, a dipole correction. A relaxation had that only if the slab has a gap and its two vacuum levels differ by over 1 eV. The closed cell has the same points in the plane, and its cut was opened by lengthening its third vector, with fewer points along that as it opens. All values are from plane waves to 600 eV and the PAW datasets Bi_d_GW and Te (but Te_sv_GW in rev-vdW-DF2 and Te_sv_GW in optB88-vdW). Stresses were corrected for the basis's Pulay stress. The clean cells were run without spin. rev-vdW-DF2 and optB88-vdW repeated the key energies, and the traction at r²SCAN+rVV10's peak, as single points on its structures, strained to their own lattices. The other functionals had the starting moments of r²SCAN+rVV10's magnetic states, and tried no others. Bader's charges are from critic2. Neighbours are listed out to 3.74 Å, or to 1.22 times the nearest one's distance if that is more, and gaps are those on the k-mesh. There is no spin–orbit coupling, zero-point motion or temperature.", "known_errors": "On the cases calculated so far, the main method missed its check against published measurements, most of them taken from abstracts or at second hand: Griffith's toughness was off by 31% (0.18 MPa√m) at the median of 37 measured planes of brittle crystals, and too low in 25, and the order was right in 92% of the pairs whose measurements differ by over 30%. The plane of lowest toughness was one that is seen to cleave most readily in 36 of 47 crystals. In a sample of planes, a finer k-mesh or a thicker slab moved the work by under 1%, but by 3% where a face reconstructs deeply. Single points in a second code, our DFT code, on the same structures gave most works within 2%, and all within about 4%. With dispersion a slab still attracts its images: twice the vacuum raised such functionals' works by up to 0.013 J/m², which is 3% of a layered crystal's. A harder search of the wider cells was then added wherever a wider form competes, except in metallic elements, but such a plane may have a still lower one. The traction is that of the cut of the lowest rigid work, and on the learned potential another cut's peak is over 10% lower in 4% of planes. ", "rigid_work_of_separation_J_per_m2": {"r2SCAN+rVV10": 0.299, "rev-vdW-DF2": 0.293, "optB88-vdW": 0.329}, "relaxed_work_of_separation_J_per_m2": {"r2SCAN+rVV10": 0.298, "rev-vdW-DF2": 0.294, "optB88-vdW": 0.329}, "agreement_on_the_lowest_work": "The methods span 0.035 J/m², or 11% of their mean size.", "peak_traction_GPa": {"r2SCAN+rVV10": 1.21, "rev-vdW-DF2": 1.21, "optB88-vdW": 1.24}, "agreement_on_the_traction": "The methods span 0.03 GPa, or 2% of their mean size.", "opening_at_the_peak_r2SCAN+rVV10_ang": 0.88, "Griffith_toughness_r2SCAN+rVV10_MPa_sqrt_m": [0.101, 0.102], "stiffness_along_the_normal_r2SCAN+rVV10_GPa": 32, "cut": {"bonds_broken_in_the_cell": "none", "outermost_atoms": "1 Te on both faces", "gap_between_its_atomic_planes_ang": 2.97}, "perfect_crystal_r2SCAN+rVV10": {"space_group": "R-3m (166)", "conventional_cell_to_which_the_indices_refer": {"a_ang": 4.399, "c_ang": 31.465, "gamma": 120.0}, "gap_eV": 0.68, "atoms": [{"element": "Te", "neighbours_ang": "3 Bi at 3.064", "bader_charge_e": -0.43}, {"element": "Bi", "neighbours_ang": "3 Te at 3.064, 3 Te at 3.260", "bader_charge_e": 0.76}, {"element": "Te", "neighbours_ang": "6 Bi at 3.260", "bader_charge_e": -0.66}]}, "rigid_opening_r2SCAN+rVV10": {"columns": ["opening_ang", "energy_J_per_m2", "traction_GPa", "gap_eV"], "rows": ["0 | 0.0 | 0.01 | 0.68", "0.15 | 0.004 | 0.46 | 0.72", "0.3 | 0.013 | 0.8 | 0.76", "0.45 | 0.026 | 1.01 | 0.78", "0.6 | 0.043 | 1.13 | 0.79", "0.8 | 0.066 | 1.2 | 0.8", "0.88 | 0.076 | 1.21 | 0.81", "1.05 | 0.096 | 1.19 | 0.81", "1.4 | 0.135 | 1.06 | 0.82", "1.9 | 0.182 | 0.77 | 0.83", "2.6 | 0.224 | 0.47 | 0.84", "3.6 | 0.256 | 0.24 | 0.84", "apart | 0.299 | – | 0.84"]}, "starts_on_the_coarser_mesh_r2SCAN+rVV10": [{"start": "the rigid cut", "work_J_per_m2": 0.3, "ended": "as the one given"}, {"start": "the potential's lowest", "work_J_per_m2": 0.42}, {"start": "a shake of the best", "work_J_per_m2": 0.3}], "relaxed_slab_r2SCAN+rVV10": {"slab_gap_eV": 0.84, "ionisation_energy_of_the_highest_filled_level_which_may_be_a_surface_state_eV": 5.32, "outermost_atoms_of_either_face": [{"element": "Te", "depth_ang": 0.0, "moved_outwards_ang": 0.0, "moved_sideways_ang": 0.0, "neighbours_ang": "3 Bi at 3.060", "bader_charge_e": -0.45}, {"element": "Bi", "depth_ang": 1.71, "moved_outwards_ang": 0.01, "moved_sideways_ang": 0.0, "neighbours_ang": "3 Te at 3.060, 3 Te at 3.263", "bader_charge_e": 0.78}], "structure": {"cell_ang": [[4.399, 0.0, 0.0], [2.199, 3.81, 0.0], [0.0, 0.0, 30.5]], "atoms_ang": ["Te 0.000 0.000 6.249", "Bi -2.199 -1.270 7.956", "Te 2.199 1.270 10.004", "Bi 0.000 0.000 12.048", "Te -2.199 -1.270 13.765", "Te 2.199 1.270 16.738", "Bi 0.000 0.000 18.455", "Te 4.399 2.540 20.500", "Bi 2.199 1.270 22.548", "Te 0.000 0.000 24.254"]}}, "run_times": ["r²SCAN+rVV10 relaxation of the crystal, in VASP (5 atoms): 3,485 s on 16 vCPUs (AMD EPYC).", "a search of cuts and their faces on the learned potential PET-MAD (10 atoms): 59 s on 16 vCPUs (AMD EPYC).", "r²SCAN+rVV10 relaxation of a slab, in VASP, 2 runs (10 atoms): 189 to 244 s each on 16 vCPUs (AMD EPYC, Intel Xeon).", "r²SCAN+rVV10 relaxation of a slab, from a shake, in VASP (10 atoms): 598 s on 16 vCPUs (AMD EPYC).", "r²SCAN+rVV10 single point of the closed cell, in VASP (10 atoms): 193 s on 16 vCPUs (AMD EPYC).", "r²SCAN+rVV10 single point of a slab, in VASP, 2 runs (10 atoms): 200 to 216 s each on 16 vCPUs (AMD EPYC).", "r²SCAN+rVV10 single point of a partly opened cut, in VASP, 11 runs (10 atoms): 174 to 315 s each on 16 vCPUs (AMD EPYC, Intel Xeon).", "rev-vdW-DF2 relaxation of the crystal, in VASP (5 atoms): 5,249 s on 16 vCPUs (AMD EPYC).", "rev-vdW-DF2 single point of the closed cell, in VASP (10 atoms): 294 s on 16 vCPUs (AMD EPYC).", "rev-vdW-DF2 single point of a slab, in VASP, 2 runs (10 atoms): 201 to 663 s each on 16 vCPUs (AMD EPYC).", "rev-vdW-DF2 single point of a partly opened cut, in VASP (10 atoms): 340 s on 16 vCPUs (Intel Xeon).", "optB88-vdW relaxation of the crystal, in VASP (5 atoms): 3,798 s on 16 vCPUs (AMD EPYC).", "optB88-vdW single point of the closed cell, in VASP (10 atoms): 228 s on 16 vCPUs (Intel Xeon).", "optB88-vdW single point of a slab, in VASP, 2 runs (10 atoms): 341 to 623 s each on 16 vCPUs (AMD EPYC).", "optB88-vdW single point of a partly opened cut, in VASP (10 atoms): 391 s on 16 vCPUs (Intel Xeon).", "a search of faces in a wider cell on the learned potential PET-MAD, 2 runs (20 to 40 atoms): 411 to 1,454 s each on 16 vCPUs (Intel Xeon).", "r²SCAN+rVV10 phonons and stiffness of the unstrained crystal, in VASP (20 atoms): 13,395 s on 32 vCPUs (AMD EPYC)."]}